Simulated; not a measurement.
{"material": "Cmcm NaAlF₄(010) on Fm-3m GeTe(110)", "family": "junctions of semiconductors and insulators", "design": {"substrate": "GeTe Fm-3m", "film": "NaAlF4", "fit": 1}, "method": "One abrupt interface between two stoichiometric slabs in vacuum, at 0 K, with the film strained to the substrate. Indices are on the axes of each space group's standard setting. Each crystal was relaxed beforehand in r²SCAN+rVV10 in VASP. The learned potential PET-MAD ranked its faces and endings, and with D3 chose the arrangement, and but for magnetic metals and some other magnets set the film's thinning and inner displacements and each slab's far face, which DFT holds as they are. r²SCAN+rVV10 in our DFT code (PAW, 480 eV, dipole correction) relaxed up to 6 Å on each side of the interface, and the same atoms of each slab alone, for up to three pairs of endings. The values are those of the pair with the highest work of separation less the cost of its two cuts, which is the potential's less what the bare slabs gain in DFT. Band edges are those of the unstrained bulk crystals in HSE06, plus any spin–orbit shift from r²SCAN in VASP, lined up by the atoms' potentials in each slab's middle, and followed to the interface along any field there.", "check_against_measurements": {"summary": "The valence offsets were compared with published measurements on 103 pairs, whatever face was measured, and the conduction offsets on 40, many of them derived from measured gaps. They were 0.91 and 0.93 eV off (root mean square). Half of the valence offsets were within 0.38 eV, but 19 missed by over 1 eV, and the worst by 3.9 eV. Sorted afterwards, those with a face that is said to be made neutral by a partly filled plane, or with a warning of a field, did no better than predicting no change, and those with a gap of over 6 eV were about 1.2 eV off. The work and the dipole are unchecked. About a fifth of the library was added after this comparison: most of its magnets, ordered alloys and semimetals, every crystal of over 24 atoms, and those with Pr, Nd or a noble gas.", "properties": {"valence offset": {"bar": "missed, with a mean error in a change of 0.92 eV, against a bar of 0.35 and 1.76 for predicting no change", "least_change_taken_as_resolved": "0.95 eV"}, "conduction offset": {"bar": "missed, with a mean error in a change of 0.70 eV, against a bar of 0.35 and 1.42 for predicting no change", "least_change_taken_as_resolved": "0.95 eV"}}}, "known_limit": "Our DFT code often warns that a k-mesh, which is shifted off Γ, lacks the crystal's symmetry. For 107 bulk crystals with that warning, the HSE06 gaps were within 0.1 eV of VASP's. Its effect on the slabs is untested.", "warnings": ["Spin–orbit coupling may close or invert GeTe's gap, which these edges don't allow for, so they may be out by a few tenths of an eV.", "Nothing tests how far the two crystals would react in time, or whether this interface could be grown. Other faces, endings or oxygen contents can give very different values."], "substrate": {"formula": "GeTe", "space_group": "Fm-3m", "lattice_lengths_A": [5.945, 5.945, 5.945], "face": "(110)", "cells_in_the_ending": 1, "outer_planes_before_relaxing": "GeTe, GeTe at 2.1 Å", "on_the_relaxed_bare_face": "each element's outermost atom lies at a depth of 0.0 Å for Te and 0.3 Å for Ge", "hse06_gap_eV": 0.28, "r2scan_rvv10_gap_without_spin_orbit_coupling_eV": 0.12, "spin_orbit_coupling_included": true, "bare_ionisation_energy_eV": 4.54, "bare_electron_affinity_eV": 4.26}, "film": {"formula": "NaAlF4", "space_group": "Cmcm", "lattice_lengths_A": [3.606, 14.765, 5.215], "face": "(010)", "cells_in_the_ending": 1, "outer_planes_before_relaxing": "Na, F₂ at 0.4 Å, AlF at 1.6 Å, F₂ at 2.9 Å", "on_the_relaxed_bare_face": "each element's outermost atom lies at a depth of 0.0 Å for Na, 0.0 Å for F and 1.2 Å for Al", "note": "The lattice lengths are the unstrained crystal's, and the bare levels the strained film's.", "hse06_gap_eV": 9.29, "r2scan_rvv10_gap_without_spin_orbit_coupling_eV": 7.71, "spin_orbit_coupling_included": false, "bare_ionisation_energy_eV": 9.62, "bare_electron_affinity_eV": 0.32}, "fit": "4 cells of NaAlF₄(010) on 3 of GeTe(110), with [100] along [1-1-2], in 75.0 Å² and 210 atoms; the film is strained by +0.9% and −1.3% in the plane and +0.2% along its normal", "values": {"valence_offset_eV": -5.14, "conduction_offset_eV": 3.87, "work_of_separation_J_per_m2": 0.21, "shortest_distance_across_A": 3.29, "interface_dipole_eV": -0.06, "alignment": "straddling (type I), with the lower conduction edge in GeTe and the higher valence edge in GeTe"}, "standard_errors": {}, "definitions": {"valence_offset_eV": "The film's valence edge less the substrate's.", "conduction_offset_eV": "The film's conduction edge less the substrate's.", "work_of_separation_J_per_m2": "The energy to part the interface into two relaxed slabs, with the film still strained.", "shortest_distance_across_A": "The shortest distance between an atom of the substrate and one of the film.", "interface_dipole_eV": "How far joining raises the film's levels against the substrate's, from where a common vacuum level puts them."}, "search": ["the learned potential PET-MAD, with D3's dispersion, relaxed 32 placings, and has a work of separation of 0.25 J/m² for this one", "GeTe ends, before relaxing and in one cell of its face, in GeTe, GeTe at 2.1 Å", "NaAlF₄ ends, before relaxing and in one cell of its face, in Na, F₂ at 0.4 Å, AlF at 1.6 Å, F₂ at 2.9 Å"], "other_endings": [], "bonding": "shortest distance across 3.29 Å (Na–Te, the film's atom first); contacts within 1.17 times their covalent radii and 0.7 Å of both atoms' shortest: Na–Te 2.7 per nm² at 3.29–3.39 Å", "structure": {"cell_A": [[4.204, 5.945, 0.0], [-8.407, 5.945, 0.0], [0.0, 0.0, 57.6]], "symbols": "Ge Te Ge Te Ge Te Ge Te Ge Te Ge Te Ge Te Ge Te Ge Te Ge Te Ge Te Ge Te Ge Te Ge Te Ge Te Ge Te Ge Te Ge Te Ge Te Ge Te Ge Te Ge Te Ge Te Ge Te Ge Te Ge Te Ge Te Ge Te Ge Te Ge Te Ge Te Ge Te Ge Te Na F F Al F F F F Al F F Na Na F F Al F F F F Al F F Na Na F F Al F F F F Al F F Na Na F F Al F F F F Al F F Na Na F F Al F F F F Al F F Na Na F F Al F F F F Al F F Na Na F F Al F F F F Al F F Na Na F F Al F F F F Al F F Na Na F F Al F F F F Al F F Na Na F F Al F F F F Al F F Na Na F F Al F F F F Al F F Na Na F F Al F F F F Al F F Na", "substrate_atoms": 66, "positions_from_the_learned_potential_A": [[-4.2, 6.12, 7.12], [-4.2, 8.83, 6.83], [-2.1, 8.98, 8.72], [-2.1, 5.88, 8.96], [-4.2, 6.14, 11.24], [-4.2, 8.86, 11.16], [-2.1, 8.92, 13.2], [-2.1, 5.94, 13.2], [-4.2, 5.94, 15.3], [-4.2, 8.92, 15.3], [-2.1, 8.92, 17.4], [-2.1, 5.94, 17.4], [-4.2, 5.94, 19.5], [-4.2, 8.92, 19.5], [-2.1, 8.92, 21.6], [-2.1, 5.94, 21.6], [-4.2, 5.76, 23.57], [-4.2, 8.97, 23.64], [-2.09, 8.85, 26.0], [-2.09, 6.01, 25.88], [-4.22, 5.78, 27.71], [-4.21, 8.98, 27.88], [0.0, 0.17, 7.12], [0.0, 2.89, 6.83], [2.11, 3.04, 8.72], [-6.3, 5.88, 8.96], [0.0, 0.19, 11.24], [-0.0, 2.92, 11.16], [-6.31, 8.92, 13.2], [-6.31, 5.94, 13.2], [0.0, 0.0, 15.3], [0.0, 2.97, 15.3], [2.1, 2.97, 17.4], [-6.31, 5.94, 17.4], [0.0, 0.0, 19.5], [0.0, 2.97, 19.5], [2.1, 2.97, 21.6], [-6.31, 5.94, 21.6], [-4.2, 11.7, 23.57], [0.0, 3.03, 23.62], [-6.33, 8.83, 26.02], [-6.31, 6.0, 25.83], [-4.2, 11.67, 27.68], [-0.02, 3.04, 27.89], [0.0, 6.12, 7.12], [0.0, 8.83, 6.83], [-2.1, 3.04, 8.72], [2.1, 5.88, 8.96], [0.0, 6.14, 11.24], [-0.0, 8.86, 11.16], [-2.1, 2.97, 13.2], [2.1, 5.94, 13.2], [0.0, 5.94, 15.3], [-0.0, 8.92, 15.3], [-2.1, 2.97, 17.4], [2.1, 5.94, 17.4], [0.0, 5.94, 19.5], [-0.0, 8.92, 19.5], [-2.1, 2.97, 21.6], [2.1, 5.94, 21.6], [-0.0, 5.75, 23.57], [-4.21, 3.03, 23.63], [-2.09, 2.9, 26.0], [2.08, 6.0, 25.87], [0.01, 5.73, 27.74], [-4.18, 3.07, 27.86], [-1.05, 2.45, 50.77], [-1.03, 9.12, 50.75], [1.03, 7.66, 50.76], [-2.1, 5.42, 49.54], [-3.15, 3.93, 49.46], [1.06, 7.64, 48.24], [-1.04, 9.13, 48.23], [-1.05, 2.44, 47.02], [2.11, 6.9, 46.96], [3.12, 6.19, 45.7], [1.09, 7.62, 45.7], [-3.15, 3.93, 45.35], [2.11, 6.9, 43.73], [-4.16, 4.65, 43.38], [-2.14, 3.22, 43.38], [-3.15, 3.93, 42.12], [0.0, 8.39, 42.06], [-2.09, 3.18, 40.85], [-4.2, 4.67, 40.84], [2.11, 6.9, 39.63], [-1.05, 2.44, 39.57], [-0.04, 1.73, 38.3], [-2.06, 3.16, 38.31], [0.0, 8.39, 37.95], [-1.05, 2.44, 36.34], [-1.01, 9.11, 35.98], [1.02, 7.67, 35.99], [-2.1, 5.42, 34.72], [-3.26, 4.02, 34.65], [1.17, 7.78, 33.46], [-1.15, 8.99, 33.45], [-0.83, 2.3, 32.17], [2.11, 6.9, 32.15], [1.16, 3.37, 30.97], [-1.08, 4.56, 30.94], [-3.25, 4.0, 30.96], [-5.26, 5.42, 50.77], [3.17, 6.15, 50.75], [-3.17, 10.63, 50.76], [-6.3, 8.39, 49.54], [-7.35, 6.9, 49.46], [-3.14, 10.62, 48.24], [3.17, 6.16, 48.23], [-5.25, 5.42, 47.02], [-2.1, 9.88, 46.96], [-1.09, 9.16, 45.7], [-3.11, 10.59, 45.7], [-7.35, 6.9, 45.35], [-2.1, 9.88, 43.73], [0.04, 1.67, 43.38], [-6.34, 6.19, 43.38], [-7.35, 6.9, 42.12], [-4.2, 11.36, 42.06], [-6.3, 6.16, 40.85], [0.01, 1.7, 40.84], [-2.1, 9.87, 39.63], [-5.25, 5.41, 39.57], [-4.24, 4.7, 38.3], [-6.26, 6.13, 38.31], [-4.2, 11.36, 37.95], [-5.25, 5.42, 36.34], [3.2, 6.13, 35.98], [-3.19, 10.65, 35.99], [-6.3, 8.39, 34.72], [-7.43, 6.96, 34.66], [-3.06, 10.71, 33.46], [3.09, 6.07, 33.44], [-5.01, 5.25, 32.27], [-2.1, 9.89, 32.15], [-3.1, 6.29, 30.91], [-5.35, 7.46, 30.94], [-7.52, 7.03, 30.88], [1.05, 5.42, 50.77], [-3.14, 6.15, 50.75], [-1.07, 4.69, 50.76], [0.0, 8.39, 49.54], [-1.05, 6.9, 49.46], [-1.04, 4.67, 48.24], [-3.14, 6.16, 48.23], [1.06, 5.42, 47.02], [0.0, 3.93, 46.96], [1.02, 3.21, 45.7], [-1.01, 4.65, 45.7], [-1.05, 6.9, 45.35], [0.0, 3.93, 43.73], [-2.06, 7.62, 43.38], [-0.03, 6.19, 43.38], [-1.05, 6.9, 42.12], [-2.1, 5.42, 42.06], [0.01, 6.16, 40.85], [-2.09, 7.65, 40.84], [0.0, 3.93, 39.63], [1.05, 5.41, 39.57], [2.07, 4.7, 38.3], [0.04, 6.13, 38.31], [-2.1, 5.42, 37.95], [1.06, 5.42, 36.34], [-3.11, 6.13, 35.98], [-1.09, 4.7, 35.99], [0.01, 8.39, 34.72], [-0.93, 6.82, 34.65], [-1.14, 4.53, 33.45], [-3.04, 6.3, 33.43], [0.83, 5.58, 32.28], [0.01, 3.94, 32.15], [3.02, 6.03, 30.93], [1.15, 7.73, 30.95], [-0.94, 6.84, 31.0], [-3.15, 8.39, 50.77], [1.07, 3.18, 50.75], [-5.27, 7.66, 50.76], [-4.2, 11.36, 49.54], [-5.25, 9.88, 49.46], [-5.25, 7.64, 48.24], [1.06, 3.18, 48.23], [-3.15, 8.39, 47.02], [-4.2, 6.9, 46.96], [-3.19, 6.19, 45.7], [-5.21, 7.62, 45.7], [-5.25, 9.87, 45.35], [-4.2, 6.9, 43.73], [2.14, 4.65, 43.38], [-4.24, 9.16, 43.38], [-5.25, 9.87, 42.12], [-6.3, 8.39, 42.06], [-4.2, 9.13, 40.85], [2.11, 4.67, 40.84], [-4.2, 6.9, 39.63], [-3.15, 8.39, 39.57], [-2.14, 7.67, 38.3], [-4.16, 9.11, 38.31], [-6.3, 8.39, 37.95], [-3.15, 8.39, 36.34], [1.09, 3.16, 35.98], [-5.29, 7.67, 35.99], [-4.2, 11.36, 34.72], [-5.17, 9.82, 34.66], [-5.3, 7.54, 33.46], [1.11, 3.29, 33.46], [-3.38, 8.55, 32.18], [-4.2, 6.9, 32.14], [-1.16, 9.04, 30.95], [-3.01, 10.78, 30.95], [-5.09, 9.76, 30.93]], "relaxed_positions_A": [[-4.2, 6.12, 7.12], [-4.2, 8.83, 6.83], [-2.1, 8.98, 8.72], [-2.1, 5.88, 8.96], [-4.2, 6.14, 11.24], [-4.2, 8.86, 11.16], [-2.1, 8.92, 13.2], [-2.1, 5.94, 13.2], [-4.2, 5.94, 15.3], [-4.2, 8.92, 15.3], [-2.1, 8.92, 17.4], [-2.1, 5.94, 17.4], [-4.2, 5.94, 19.5], [-4.2, 8.92, 19.5], [-2.1, 8.92, 21.6], [-2.1, 5.94, 21.6], [-4.2, 5.72, 23.56], [-4.21, 8.94, 23.64], [-2.07, 8.82, 26.01], [-2.09, 5.97, 25.87], [-4.22, 5.74, 27.68], [-4.2, 8.94, 27.89], [0.0, 0.17, 7.12], [0.0, 2.89, 6.83], [2.11, 3.04, 8.72], [-6.3, 5.88, 8.96], [0.0, 0.19, 11.24], [-0.0, 2.92, 11.16], [-6.31, 8.92, 13.2], [-6.31, 5.94, 13.2], [0.0, 0.0, 15.3], [0.0, 2.97, 15.3], [2.1, 2.97, 17.4], [-6.31, 5.94, 17.4], [0.0, 0.0, 19.5], [0.0, 2.97, 19.5], [2.1, 2.97, 21.6], [-6.31, 5.94, 21.6], [-4.19, 11.66, 23.56], [-0.0, 2.99, 23.64], [-6.32, 8.81, 26.03], [-6.32, 5.97, 25.82], [-4.19, 11.63, 27.66], [-0.02, 2.99, 27.89], [0.0, 6.12, 7.12], [0.0, 8.83, 6.83], [-2.1, 3.04, 8.72], [2.1, 5.88, 8.96], [0.0, 6.14, 11.24], [-0.0, 8.86, 11.16], [-2.1, 2.97, 13.2], [2.1, 5.94, 13.2], [0.0, 5.94, 15.3], [0.0, 8.92, 15.3], [-2.1, 2.97, 17.4], [2.1, 5.94, 17.4], [0.0, 5.94, 19.5], [0.0, 8.92, 19.5], [-2.1, 2.97, 21.6], [2.1, 5.94, 21.6], [0.01, 5.72, 23.56], [-4.21, 2.99, 23.64], [-2.08, 2.87, 26.01], [2.08, 5.96, 25.86], [0.01, 5.68, 27.72], [-4.18, 3.02, 27.86], [-1.05, 2.45, 50.78], [-1.04, 9.13, 50.76], [1.03, 7.67, 50.77], [-2.1, 5.42, 49.55], [-3.15, 3.93, 49.47], [1.06, 7.65, 48.25], [-1.04, 9.13, 48.24], [-1.05, 2.45, 47.03], [2.11, 6.91, 46.97], [3.12, 6.19, 45.71], [1.09, 7.62, 45.71], [-3.15, 3.93, 45.36], [2.11, 6.91, 43.74], [-4.16, 4.65, 43.39], [-2.14, 3.22, 43.39], [-3.15, 3.93, 42.12], [0.0, 8.39, 42.07], [-2.09, 3.19, 40.85], [-4.2, 4.68, 40.85], [2.1, 6.91, 39.63], [-1.05, 2.45, 39.58], [-0.04, 1.73, 38.31], [-2.06, 3.16, 38.31], [0.0, 8.39, 37.96], [-1.05, 2.45, 36.34], [-1.01, 9.11, 35.99], [1.02, 7.68, 35.99], [-2.1, 5.42, 34.73], [-3.26, 4.02, 34.66], [1.16, 7.79, 33.46], [-1.15, 9.0, 33.46], [-0.83, 2.3, 32.18], [2.11, 6.9, 32.15], [1.16, 3.37, 30.98], [-1.09, 4.56, 30.94], [-3.25, 4.0, 30.96], [-5.26, 5.42, 50.78], [3.17, 6.15, 50.76], [-3.17, 10.64, 50.77], [-6.3, 8.39, 49.55], [-7.35, 6.91, 49.47], [-3.14, 10.62, 48.25], [3.16, 6.16, 48.24], [-5.25, 5.42, 47.03], [-2.1, 9.88, 46.97], [-1.09, 9.16, 45.71], [-3.11, 10.6, 45.71], [-7.35, 6.91, 45.36], [-2.1, 9.88, 43.74], [0.04, 1.68, 43.39], [-6.34, 6.19, 43.39], [-7.35, 6.91, 42.12], [-4.2, 11.37, 42.07], [-6.3, 6.16, 40.85], [0.01, 1.7, 40.85], [-2.1, 9.88, 39.63], [-5.25, 5.42, 39.58], [-4.24, 4.7, 38.31], [-6.26, 6.14, 38.31], [-4.2, 11.37, 37.96], [-5.25, 5.42, 36.34], [3.19, 6.14, 35.99], [-3.19, 10.65, 35.99], [-6.3, 8.39, 34.73], [-7.43, 6.96, 34.67], [-3.07, 10.71, 33.47], [3.09, 6.07, 33.45], [-5.02, 5.26, 32.28], [-2.1, 9.89, 32.16], [-3.1, 6.29, 30.93], [-5.35, 7.47, 30.96], [-7.52, 7.04, 30.84], [1.05, 5.42, 50.78], [-3.14, 6.15, 50.76], [-1.07, 4.69, 50.77], [0.0, 8.39, 49.55], [-1.05, 6.91, 49.47], [-1.04, 4.68, 48.25], [-3.14, 6.16, 48.24], [1.05, 5.42, 47.03], [0.0, 3.93, 46.97], [1.01, 3.22, 45.71], [-1.01, 4.65, 45.71], [-1.05, 6.91, 45.36], [0.0, 3.93, 43.74], [-2.06, 7.62, 43.39], [-0.04, 6.19, 43.39], [-1.05, 6.91, 42.12], [-2.1, 5.42, 42.07], [0.01, 6.16, 40.85], [-2.1, 7.65, 40.85], [0.0, 3.93, 39.63], [1.05, 5.42, 39.58], [2.06, 4.7, 38.31], [0.04, 6.14, 38.31], [-2.1, 5.42, 37.96], [1.05, 5.42, 36.34], [-3.11, 6.14, 35.99], [-1.09, 4.71, 35.99], [0.0, 8.39, 34.73], [-0.93, 6.83, 34.67], [-1.14, 4.54, 33.46], [-3.05, 6.3, 33.45], [0.84, 5.58, 32.29], [0.01, 3.94, 32.16], [3.02, 6.03, 30.94], [1.15, 7.74, 30.95], [-0.94, 6.84, 30.93], [-3.16, 8.4, 50.78], [1.07, 3.18, 50.76], [-5.28, 7.67, 50.77], [-4.2, 11.36, 49.55], [-5.25, 9.88, 49.47], [-5.25, 7.65, 48.25], [1.06, 3.19, 48.24], [-3.15, 8.39, 47.03], [-4.2, 6.91, 46.97], [-3.19, 6.19, 45.71], [-5.21, 7.62, 45.71], [-5.25, 9.88, 45.36], [-4.2, 6.91, 43.74], [2.14, 4.65, 43.39], [-4.24, 9.16, 43.39], [-5.25, 9.88, 42.12], [-6.3, 8.39, 42.07], [-4.2, 9.13, 40.85], [2.11, 4.68, 40.85], [-4.2, 6.91, 39.63], [-3.15, 8.39, 39.58], [-2.14, 7.68, 38.31], [-4.16, 9.11, 38.31], [-6.3, 8.39, 37.96], [-3.15, 8.39, 36.34], [1.09, 3.16, 35.99], [-5.29, 7.68, 35.99], [-4.2, 11.37, 34.73], [-5.17, 9.82, 34.67], [-5.31, 7.55, 33.47], [1.11, 3.3, 33.47], [-3.38, 8.55, 32.19], [-4.21, 6.9, 32.15], [-1.16, 9.04, 30.97], [-3.01, 10.77, 30.96], [-5.09, 9.77, 30.94]], "largest_force_eV_per_A": 0.079}, "run_times": ["structure search with the learned potential PET-MAD and D3 (210 atoms): 926 s on 16 vCPUs (AMD EPYC).", "r²SCAN+rVV10 potentials and edges of a bulk crystal in our DFT code, 2 runs (2 to 12 atoms): 3 to 8 s each on 16 vCPUs (AMD EPYC, Intel Xeon).", "HSE06 band edges of a bulk crystal in our DFT code, 2 runs (2 to 12 atoms): 5 to 6 s each on 16 vCPUs (AMD EPYC).", "r²SCAN+rVV10 relaxation of a slab in our DFT code, 3 runs (66 to 210 atoms): 41 to 252 s each on 16 vCPUs (AMD EPYC, Intel Xeon).", "r²SCAN+rVV10 single point of a slab in our DFT code, 3 runs (66 to 210 atoms): 71 to 576 s each on 16 vCPUs (AMD EPYC, Intel Xeon)."]}